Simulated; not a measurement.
{"series": "Guests in ordered TiTaN₂, on the Ta site", "what_changes": "the guest", "about": "These values are gathered from the members' own records, and the series may have further members that aren't given here. A pair of members is compared in the methods that have both. The methods disagree on it if two put it in opposite orders, each by more than any stated margin, and it's otherwise too close to tell if one is within that margin. Signs are counted likewise. A percentage is null where the mean size is within the margin. Agreement between methods doesn't show that they're right.", "quantities": [{"quantity": "the solution energy from the guest's element, with the replaced atom going to its own pure element, in eV", "methods_and_checks": ["Calculated in the DFT code at 0 K, at r²SCAN's structures, which began from a learned potential's search. The other methods are single points. These solution energies haven't been checked against measurements."], "members": [{"member": "Li", "r²SCAN": -1.66, "PBEsol": -0.56, "RPBE": -1.29, "optB86b-vdW": -0.88}, {"member": "Be", "r²SCAN": 0.22, "PBEsol": 1.05, "RPBE": 0.42, "optB86b-vdW": 0.76}, {"member": "Na", "r²SCAN": -0.08, "PBEsol": 1.13, "RPBE": 0.51, "optB86b-vdW": 0.71}, {"member": "Mg", "r²SCAN": -0.98, "PBEsol": -0.3, "RPBE": -0.67, "optB86b-vdW": -0.56}, {"member": "Al", "r²SCAN": -0.24, "PBEsol": 0.17, "RPBE": -0.03, "optB86b-vdW": 0.01}, {"member": "Si", "r²SCAN": 2.08, "PBEsol": 2.05, "RPBE": 2.04, "optB86b-vdW": 2.15}, {"member": "V", "r²SCAN": -0.65, "PBEsol": 0.21, "RPBE": -0.12, "optB86b-vdW": 0.03}, {"member": "Cr", "r²SCAN": 0.73, "PBEsol": 1.55, "RPBE": 1.13, "optB86b-vdW": 1.36}, {"member": "Mn", "r²SCAN": 0.56, "PBEsol": 1.95, "RPBE": 1.16, "optB86b-vdW": 1.62}, {"member": "Fe", "r²SCAN": 1.36, "PBEsol": 2.38, "RPBE": 1.68, "optB86b-vdW": 2.08}, {"member": "Co", "r²SCAN": 1.39, "PBEsol": 2.83, "RPBE": 2.02, "optB86b-vdW": 2.5}, {"member": "Ni", "r²SCAN": 1.56, "PBEsol": 2.48, "RPBE": 1.76, "optB86b-vdW": 2.21}, {"member": "Cu", "r²SCAN": 2.02, "PBEsol": 2.98, "RPBE": 2.28, "optB86b-vdW": 2.69}, {"member": "Zn", "r²SCAN": 1.75, "PBEsol": 2.5, "RPBE": 2.02, "optB86b-vdW": 2.3}, {"member": "Ga", "r²SCAN": 2.38, "PBEsol": 2.73, "RPBE": 2.49, "optB86b-vdW": 2.68}, {"member": "Ge", "r²SCAN": 3.97, "PBEsol": 3.91, "RPBE": 3.73, "optB86b-vdW": 3.92}, {"member": "Nb", "r²SCAN": -0.3, "PBEsol": 0.15, "RPBE": -0.1, "optB86b-vdW": 0.02}, {"member": "Mo", "r²SCAN": 1.24, "PBEsol": 1.77, "RPBE": 1.43, "optB86b-vdW": 1.6}, {"member": "Ru", "r²SCAN": 2.77, "PBEsol": 3.8, "RPBE": 2.94, "optB86b-vdW": 3.47}, {"member": "Rh", "r²SCAN": 2.64, "PBEsol": 3.69, "RPBE": 2.82, "optB86b-vdW": 3.36}, {"member": "Pd", "r²SCAN": 3.08, "PBEsol": 3.97, "RPBE": 3.2, "optB86b-vdW": 3.68}, {"member": "Ag", "r²SCAN": 3.93, "PBEsol": 4.82, "RPBE": 4.11, "optB86b-vdW": 4.53}, {"member": "Cd", "r²SCAN": 3.5, "PBEsol": 4.21, "RPBE": 3.72, "optB86b-vdW": 4.01}, {"member": "In", "r²SCAN": 3.68, "PBEsol": 4.35, "RPBE": 3.99, "optB86b-vdW": 4.23}, {"member": "Sn", "r²SCAN": 4.74, "PBEsol": 5.17, "RPBE": 4.81, "optB86b-vdW": 5.09}, {"member": "Sb", "r²SCAN": 6.3, "PBEsol": 6.32, "RPBE": 5.98, "optB86b-vdW": 6.29}, {"member": "W", "r²SCAN": 1.98, "PBEsol": 2.35, "RPBE": 2.08, "optB86b-vdW": 2.21}, {"member": "Re", "r²SCAN": 3.05, "PBEsol": 3.62, "RPBE": 3.23, "optB86b-vdW": 3.43}, {"member": "Ir", "r²SCAN": 4.0, "PBEsol": 5.02, "RPBE": 4.08, "optB86b-vdW": 4.66}, {"member": "Pt", "r²SCAN": 4.24, "PBEsol": 5.08, "RPBE": 4.19, "optB86b-vdW": 4.79}, {"member": "Au", "r²SCAN": 5.56, "PBEsol": 6.26, "RPBE": 5.47, "optB86b-vdW": 5.99}, {"member": "Bi", "r²SCAN": 7.14, "PBEsol": 7.34, "RPBE": 6.72, "optB86b-vdW": 7.13}], "agreement": {"margin": 0.05, "PBEsol against r²SCAN": {"on_each_member's_sign": {"agree": 28, "disagree": 4}, "on_each_pair's_order": {"agree": 465, "disagree": 22, "too_close_to_tell": 9}, "mean_difference": 0.719, "mean_absolute_difference_as_percent_of_the_mean_size": 29.1, "mean_absolute_difference_in_changes_between_members_as_percent_of_their_mean_size": 17.6}, "RPBE against r²SCAN": {"on_each_member's_sign": {"agree": 30, "disagree": 1, "too_close_to_tell": 1}, "on_each_pair's_order": {"agree": 479, "disagree": 4, "too_close_to_tell": 13}, "mean_difference": 0.182, "mean_absolute_difference_as_percent_of_the_mean_size": 10.2, "mean_absolute_difference_in_changes_between_members_as_percent_of_their_mean_size": 10.9}, "optB86b-vdW against r²SCAN": {"on_each_member's_sign": {"agree": 28, "disagree": 1, "too_close_to_tell": 3}, "on_each_pair's_order": {"agree": 471, "disagree": 12, "too_close_to_tell": 13}, "mean_difference": 0.503, "mean_absolute_difference_as_percent_of_the_mean_size": 20.4, "mean_absolute_difference_in_changes_between_members_as_percent_of_their_mean_size": 12.9}}}]}